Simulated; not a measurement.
{"reaction": "Nb((CH3)3CN)(N(CH3)2)3 + CH3CH(CH3)OH → Nb(CH3CH(CH3)O)((CH3)3CN)(N(CH3)2)2 + HN(CH3)2", "what": "Protolysis in the gas: the CH3CH(CH3)O of CH3CH(CH3)OH takes the place of N(CH3)2 on Nb, and that leaves with its H.", "abbreviations": {"(CH3)3CN": "tert-butylimido, bound by N", "CH3CH(CH3)O": "isopropoxide"}, "about": "One reaction of two uncharged molecules in the gas. The first is a precursor for atomic layer or chemical vapour deposition, a fragment of one or the product of its earlier exchanges, and the other a co-reactant, etchant, by-product or radical that it may meet. Such reactions run where doses overlap, and are only analogues of those on a surface. The reaction was listed by rule, so the same pair may react faster in another way, and its molecules may never have been made. Each is taken as a monomer, though some, such as BH3 and many of Al's, dimerise. Formulas show which atoms are joined, and no multiple bonds.", "method": {"program": "PySCF 2.15.1, in Gaussian basis sets with density fitting. Elements beyond Kr have scalar-relativistic core potentials, and lighter ones no relativity.", "search": "The learned potential OrbMol-v2 searched each molecule's shapes, conformers and spins. It sought the path from random guesses with the bonds half made, and by drawing the free molecules together, and followed each saddle down on both sides. Isomers of one complex are taken to interconvert freely.", "structures": "The lowest few forms of each molecule and the lowest path's saddles were relaxed in ωB97X-D3(BJ), in def2-TZVP with def2-SVP on C and H. So were that path's intermediates, and the reactants' complex and the deepest one where the potential binds them by over 34 kJ/mol, in one whole spin. That functional also gave the harmonic vibrations (by finite differences), the dipoles, the Mayer bond orders and the Hirshfeld charges, whose free atoms are spherical, spin-restricted Hartree–Fock ones.", "energies": "Single points on those structures in def2-TZVPD, with no counterpoise correction. ωB97M-V is the main method, and each molecule has the spin that is lowest in it. Open shells are unrestricted, and so is a singlet saddle, pair's complex or molecule with a partly filled d shell, where ωB97X-D3(BJ) finds that lower. Those states were tested for stability only in that functional, from which the others start. The d⁰ molecules of Cr, Ru and Os were tested too, unless a doubt says otherwise, but are taken as open shells only where all four functionals prefer that by 8 kJ/mol or more, since exact exchange favours it. Other singlet molecules are restricted and untested. r²SCAN has no exact exchange, and usually puts barriers too low. Spin–orbit coupling is left out, but for the levels of free O, OH and halogen atoms, which are from separate first-order PBE0 runs in our DFT code.", "thermal_terms": "Ideal gases at 1 bar, of rigid rotors with unscaled harmonic vibrations, each in one conformer. The entropy of modes under about 100 cm⁻¹ is damped by Grimme's formula. All the methods share these terms.", "rates": "Transition-state theory from the free reactants over each saddle, with Eckart's tunnelling. That is in series with their meeting, as hard spheres 5 Å across, and with the products' parting, by detailed balance with such a meeting (or for a single product, with its falling apart at kT/h). They're forward rates, in the limit of high pressure, with any complex in a steady state. An error of 10 kJ/mol changes one eightfold at 300 °C. The shared entropies' error can be tenfold too, and isn't in the spread."}, "known_errors": ["Against measurements on small molecules, ωB97M-V missed three of our five marks. Its reaction enthalpies are off by 7 kJ/mol on average (8%) in 27 cases with no transition metal, which passed, and by 20 (24%) in 14 with one, which missed. Its 16 rates of abstraction are off threefold on average, which passed. Its 12 other rates are off twentyfold, and their changes between like cases by 106%, which missed. The worst are its only two of transition metals: Ti(NMe2)4 with NH3 is ten million times too slow, for no known reason, and Fe(CO)4 with H2, which changes spin, 20,000 times too fast. Its 20 activation energies are off by 7 kJ/mol (42%), which missed. In that order CCSD(T), which lacks that Ti case, is off by 6%, 16%, elevenfold, eightfold and 21%. Four more cases have no calculated rate. Nearly all the rates are of silanes and germanes, and none is of Mo, W, Ru, Rh or Ir, nor of an exchange between centres, a silylation, an addition to an oxo or a transfer of O.", "In 47 random cases with a rate, most of them small, a separate search from other random starts gave one over ten times higher in 1 (2%), by 300,000 times, and over ten times lower in 2.", "DFT refines only the potential's lowest saddle for a stage, unless that fails. "], "molecules": {"Nb((CH3)3CN)(N(CH3)2)3": {"spin": "singlet", "reacting_bonds": ["Nb–N 2.00 Å, order 0.85"], "charges_e": ["Nb +0.78"], "dipole_D": 0.88, "symmetry_number": 3}, "CH3CH(CH3)OH": {"spin": "singlet", "reacting_bonds": ["H–O 0.96 Å, order 0.98"], "dipole_D": 1.7, "symmetry_number": 1}, "Nb(CH3CH(CH3)O)((CH3)3CN)(N(CH3)2)2": {"spin": "singlet", "reacting_bonds": ["Nb–O 1.92 Å, order 0.87"], "charges_e": ["Nb +0.80"], "dipole_D": 0.25, "symmetry_number": 1}, "HN(CH3)2": {"spin": "singlet", "reacting_bonds": ["H–N 1.01 Å, order 0.98"], "dipole_D": 1.07, "symmetry_number": 1}}, "reaction_enthalpy_at_298_K_kJ_mol": {"ωB97M-V": -65.1, "PW6B95-D3(BJ)": -64.0, "PBE0-D3(BJ)": -61.9, "r²SCAN-D4": -64.7, "range": "3.2 kJ/mol, 5% of their mean size", "signs": "agree"}, "of_which_zero_point_kJ_mol": 1.9, "reaction_entropy_at_298_K_J_mol_K": 0.9, "ωB97M-V_reaction_free_energy_at_1_bar_kJ_mol": {"100 °C": -64.9, "200 °C": -64.0, "300 °C": -62.8, "400 °C": -61.6}, "paths": [{"whole_spin": "singlet", "tries": 224, "path": "The lowest found. A lower one may exist.", "stages": [{"saddle_between": "the reactants' complex and the products' complex, by descents on the potential, whose saddle is like this one", "imaginary_mode_cm-1": "545i", "enthalpy_over_the_free_reactants_at_298_K_kJ_mol": {"ωB97M-V": -27.7, "PW6B95-D3(BJ)": -20.6, "PBE0-D3(BJ)": -29.2, "r²SCAN-D4": -35.1, "range": "14.5 kJ/mol, 52% of their mean size", "signs": "agree"}, "of_which_zero_point_kJ_mol": -4.0, "entropy_at_298_K_J_mol_K": -193.3, "parting": ["Nb–N 2.18 Å, order 0.65", "H–O 1.11 Å, order 0.62"], "forming": ["Nb–O 2.28 Å, order 0.45", "H–N 1.40 Å, order 0.29"], "charge_on_the_first_reactants_atoms_e": 0.02, "structure_Å": "Nb 0.00 0.00 0.00; C 0.00 -4.03 -0.33; H -1.09 -3.95 -0.28; H 0.25 -5.02 -0.76; H 0.40 -3.99 0.69; C 0.58 -2.89 -1.18; C 0.00 -2.94 -2.60; H -1.10 -2.84 -2.57; H 0.40 -2.11 -3.21; H 0.25 -3.89 -3.10; C 2.11 -3.01 -1.25; H 2.53 -2.17 -1.83; H 2.42 -3.95 -1.72; H 2.55 -2.97 -0.24; N 0.23 -1.63 -0.57; C 1.37 1.13 -2.49; H 2.12 1.95 -2.51; H 1.92 0.19 -2.33; H 0.90 1.09 -3.49; N 0.40 1.34 -1.44; C -0.32 2.59 -1.57; H -1.08 2.69 -0.78; H 0.36 3.46 -1.52; H -0.86 2.65 -2.54; C 2.37 -0.73 1.88; H 3.44 -0.68 1.59; H 2.32 -0.60 2.98; H 2.00 -1.74 1.64; N 1.59 0.27 1.18; C 2.01 1.61 1.50; H 3.07 1.78 1.22; H 1.92 1.83 2.59; H 1.41 2.36 0.96; C -1.39 -1.39 2.46; H -1.49 -2.26 1.80; H -0.45 -1.51 3.03; H -2.22 -1.40 3.18; N -1.39 -0.16 1.67; C -1.34 1.02 2.51; H -2.24 1.11 3.15; H -1.30 1.93 1.89; H -0.45 1.03 3.17; C -4.42 -0.23 -1.21; H -4.70 -0.50 -0.18; H -5.01 -0.85 -1.90; H -4.69 0.83 -1.37; C -2.93 -0.43 -1.44; H -2.67 -1.49 -1.26; C -2.50 -0.06 -2.85; H -1.41 -0.18 -2.97; H -3.01 -0.69 -3.59; H -2.75 1.00 -3.06; O -2.19 0.36 -0.51; H -2.22 0.03 0.56"}], "lowest_complexes_found": [{"what": "the products' complex", "enthalpy_over_the_free_reactants_at_298_K_kJ_mol": {"ωB97M-V": -114.4, "PW6B95-D3(BJ)": -107.9, "PBE0-D3(BJ)": -104.8, "r²SCAN-D4": -110.1, "range": "9.6 kJ/mol, 9% of their mean size", "signs": "agree"}, "entropy_at_298_K_J_mol_K": -192.0, "parting": ["Nb–N 2.44 Å, order 0.30", "H–O 2.60 Å, order 0.00"], "forming": ["Nb–O 1.98 Å, order 0.81", "H–N 1.02 Å, order 0.94"], "charge_on_the_first_reactants_atoms_e": 0.14}, {"what": "the reactants' complex", "enthalpy_over_the_free_reactants_at_298_K_kJ_mol": {"ωB97M-V": -35.5, "PW6B95-D3(BJ)": -35.0, "PBE0-D3(BJ)": -33.7, "r²SCAN-D4": -33.6, "range": "1.9 kJ/mol, 6% of their mean size", "signs": "agree"}, "entropy_at_298_K_J_mol_K": -178.2, "parting": ["Nb–N 2.01 Å, order 0.78", "H–O 0.97 Å, order 0.93"], "forming": ["Nb–O 3.93 Å, order 0.03", "H–N 2.06 Å, order 0.03"], "charge_on_the_first_reactants_atoms_e": 0.06}]}], "rates": {"°C": [100, 200, 300, 400], "log10_rate_constant_cm3_per_molecule_and_s": {"ωB97M-V": [-12.7, -13.5, -13.9, -14.2], "PW6B95-D3(BJ)": [-13.7, -14.2, -14.6, -14.8], "PBE0-D3(BJ)": [-12.5, -13.3, -13.8, -14.1], "r²SCAN-D4": [-11.7, -12.6, -13.2, -13.6], "range": [2.0, 1.6, 1.4, 1.2]}, "ωB97M-V_log10_chance_per_collision": [-3.2, -4.0, -4.5, -4.8], "ωB97M-V_limited_at_300_°C_by": "a saddle", "ωB97M-V_tunnelling_factor_at_the_highest_saddle": [1.0, 1.0, 1.0, 1.0]}, "doubts": ["Some of these results are doubtful; see the notes after them."], "notes_on_the_results": {"doubts": ["Its highest saddle lies below the free reactants in electronic energy, where transition-state theory overstates the rate. No barrier was sought on the way into the complex before it."]}, "run_times": ["search over shapes, conformers and spins, with the learned potential OrbMol-v2, 2 runs (42 to 44 atoms): 164 to 233 s each on 16 vCPUs (AMD EPYC, Intel Xeon).", "ωB97X-D3(BJ) relaxations and vibrations, and single points in four functionals, in PySCF, 2 runs (42 to 44 atoms): 7,034 to 8,097 s each on 32 vCPUs (AMD EPYC, Intel Xeon).", "search over shapes, conformers and spins, with the learned potential OrbMol-v2, 2 runs (10 to 12 atoms): 19 to 25 s each on 4 vCPUs (AMD EPYC).", "ωB97X-D3(BJ) relaxations and vibrations, and single points in four functionals, in PySCF, 2 runs (10 to 12 atoms): 95 to 201 s each on 4 vCPUs (AMD EPYC).", "search for a reaction's path, with the learned potential OrbMol-v2 (54 atoms): 5,961 s on 16 vCPUs (AMD EPYC).", "ωB97X-D3(BJ) saddle search and vibrations, and single points in four functionals, in PySCF (54 atoms): 28,952 s on 32 vCPUs (AMD EPYC).", "ωB97X-D3(BJ) relaxation of a complex, its vibrations, and single points in four functionals, in PySCF, 2 runs (54 atoms): 17,929 to 24,264 s each on 32 vCPUs (AMD EPYC, Intel Xeon).", "search for a reaction's path, with the learned potential OrbMol-v2 (54 atoms): 4,186 s on 32 vCPUs (AMD EPYC)."]}